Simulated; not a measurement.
{"series": "Pairs of Cl on a site of C with a defect between the sites in 4H-SiC, at the charge +1", "what_changes": "the partner", "about": "These values are gathered from the members' own records, and the series may have further members that aren't given here. A pair of members is compared in the methods that have both. The methods disagree on it if two put it in opposite orders, each by more than any stated margin, and it's otherwise too close to tell if one is within that margin. Signs are counted likewise. A percentage is null where the mean size is within the margin. Agreement between methods doesn't show that they're right.", "quantities": [{"quantity": "the relaxation volume with the Fermi level tied to the conduction band's edge, in Å³", "methods_and_checks": ["Plane-wave PAW DFT, from supercells' stresses, with each method on its own lattice. Against measurements, and as a share of their mean size, HSE06 missed the volumes of 12 dopants in Si, Ge, GaAs and diamond by 20% on average, the pressure shifts of 16 levels in Si, Ge, GaAs and InP by 19%, and the traceless dipoles of 6 defects in Si and diamond by 26%, with every clear sign right. Most of those levels' shifts are largely the band's own. No other host was checked, and so no oxide or nitride."], "members": [{"member": "an interstitial F", "HSE06": 19.3, "DD-r²SCAN": 19.5, "r²SCAN": 19.8}, {"member": "an interstitial H", "HSE06": 14.6, "DD-r²SCAN": 14.8, "r²SCAN": 15.0}, {"member": "an interstitial O", "note": "At the charge +3 the two parts aren't bonded to each other, but lie on opposite sides of one Si.", "HSE06": 18.6, "DD-r²SCAN": 18.9, "r²SCAN": 19.2}], "agreement": {"margin": 0.7, "all methods": {"on_each_member's_sign": {"agree": 3, "disagree": 0}, "on_each_pair's_order": {"agree": 2, "disagree": 0, "too_close_to_tell": 1}}, "DD-r²SCAN against HSE06": {"on_each_member's_sign": {"agree": 3, "disagree": 0}, "on_each_pair's_order": {"agree": 2, "disagree": 0, "too_close_to_tell": 1}, "mean_difference": 0.233, "mean_absolute_difference_as_percent_of_the_mean_size": 1.3, "mean_absolute_difference_in_changes_between_members_as_percent_of_their_mean_size": 2.1}, "r²SCAN against HSE06": {"on_each_member's_sign": {"agree": 3, "disagree": 0}, "on_each_pair's_order": {"agree": 2, "disagree": 0, "too_close_to_tell": 1}, "mean_difference": 0.5, "mean_absolute_difference_as_percent_of_the_mean_size": 2.9, "mean_absolute_difference_in_changes_between_members_as_percent_of_their_mean_size": 4.3}}}]}